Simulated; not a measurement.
{"material": "amorphous Si₈₂Sr₁₂Mg₆ oxide", "family": "silicate, aluminate and oxynitride glasses", "design": {"Al": 0, "Mg": 6, "Sr": 12, "La": 0, "Y": 0, "Sc": 0, "Ta": 0, "Ti": 0, "nitrogen": 0}, "nominal_atomic_percent": {"Si": 29.08, "Sr": 4.25, "Mg": 2.13, "O": 64.54}, "method": "One small cell of this glass, which a learned potential quenched from the melt. r²SCAN in the DFT code relaxed the atoms without spin, in a cell whose volume the potential had set, and HSE06 was run on the result. A gap lies between a cell's highest filled and lowest empty levels at Γ, so tail and defect states count. The formation energy is from the elements' crystals and O₂ and N₂ molecules, with no correction. The quench is many orders of magnitude faster than any real melt's, and the glass has no hydrogen or pores, so a deposited film may be denser or lighter. This composition may crystallise or unmix when it is really melted.", "check_against_measurements": "None of these values has been checked against measurements.", "atoms_in_the_cell": {"Mg": 2, "O": 51, "Si": 23, "Sr": 3}, "shows_crystalline_order": false, "formation_energy_ev_per_atom": -2.949, "r2scan_gap_ev": 4.404, "hse06_gap_ev": 5.474, "relaxation": {"converged": true, "steps": 9, "energy_change_ev": -0.108, "largest_force_left_ev_per_angstrom": 0.044}, "structure_from_the_learned_potential": {"cubic_cell_side_angstrom": 10.575, "positions_angstrom": {"Mg": [[8.926, 6.722, 3.404], [10.466, 8.251, 8.102]], "O": [[10.498, 9.613, 10.04], [4.223, 8.944, 3.556], [2.793, 2.78, 7.666], [3.892, 4.82, 6.442], [7.009, 6.92, 7.7], [3.096, 2.718, 5.005], [1.705, 8.419, 1.353], [6.94, 1.604, 8.063], [8.138, 10.331, 9.321], [5.456, 7.858, 5.724], [10.248, 2.347, 2.717], [4.163, 1.577, 9.759], [5.443, 2.236, 6.064], [8.368, 0.693, 3.42], [6.486, 4.945, 1.87], [4.842, 0.958, 3.981], [4.022, 7.273, 0.299], [8.807, 6.139, 1.64], [8.583, 3.564, 0.939], [0.634, 3.45, 0.496], [5.028, 6.348, 3.647], [1.854, 7.961, 9.604], [4.851, 9.668, 10.078], [8.63, 9.769, 1.287], [9.127, 7.394, 9.116], [5.323, 3.618, 3.791], [0.017, 6.273, 4.269], [1.309, 4.475, 5.996], [7.365, 5.239, 4.389], [0.485, 6.976, 6.707], [7.628, 5.331, 9.925], [8.601, 2.928, 4.712], [8.79, 8.627, 3.656], [9.665, 1.374, 0.266], [6.458, 9.767, 2.703], [6.568, 7.663, 10.167], [4.257, 0.32, 1.643], [9.376, 4.992, 6.183], [2.342, 10.546, 10.454], [8.569, 0.045, 6.662], [5.233, 3.494, 8.48], [1.017, 5.061, 8.964], [3.106, 3.893, 10.082], [1.899, 5.758, 0.816], [7.279, 3.907, 6.824], [10.429, 0.951, 5.027], [2.91, 7.429, 5.149], [0.42, 9.759, 6.918], [6.394, 9.57, 7.502], [10.255, 1.81, 7.605], [4.684, 7.804, 8.323]], "Si": [[7.514, 0.108, 7.867], [1.393, 9.283, 10.544], [8.127, 4.248, 5.484], [5.933, 8.046, 7.235], [3.778, 2.935, 8.966], [4.359, 7.599, 4.516], [8.075, 9.782, 2.819], [5.979, 5.055, 3.415], [7.666, 6.848, 9.231], [4.959, 10.274, 2.979], [9.936, 2.699, 1.165], [4.657, 2.402, 4.66], [2.421, 7.21, 0.463], [10.162, 0.552, 6.656], [2.764, 3.718, 6.275], [0.229, 5.703, 5.745], [9.438, 1.726, 4.0], [3.936, 0.281, 0.078], [1.623, 4.526, 10.328], [5.056, 8.096, 9.912], [9.168, 10.447, 10.531], [7.874, 5.058, 0.983], [6.168, 2.834, 7.351]], "Sr": [[0.859, 8.647, 4.706], [2.725, 6.532, 7.491], [9.556, 3.801, 8.541]]}}, "structure_relaxed_by_dft": {"cubic_cell_side_angstrom": 10.575, "positions_angstrom": {"Mg": [[8.955, 6.763, 3.395], [10.477, 8.194, 8.077]], "O": [[10.495, 9.672, 10.066], [4.248, 8.943, 3.565], [2.778, 2.774, 7.646], [3.903, 4.773, 6.372], [7.055, 6.933, 7.711], [3.084, 2.663, 4.976], [1.727, 8.423, 1.329], [6.95, 1.627, 8.057], [8.145, 10.38, 9.33], [5.523, 7.884, 5.706], [10.254, 2.369, 2.751], [4.15, 1.576, 9.757], [5.4, 2.171, 6.083], [8.36, 0.722, 3.416], [6.471, 4.937, 1.885], [4.886, 0.963, 3.948], [3.997, 7.248, 0.226], [8.744, 6.233, 1.632], [8.613, 3.639, 0.988], [0.632, 3.452, 0.514], [5.049, 6.345, 3.668], [1.806, 7.985, 9.572], [4.791, 9.659, 10.026], [8.638, 9.78, 1.293], [9.141, 7.43, 9.16], [5.336, 3.621, 3.848], [0.003, 6.233, 4.271], [1.318, 4.453, 5.997], [7.39, 5.245, 4.379], [0.509, 6.93, 6.698], [7.624, 5.366, 9.944], [8.612, 2.925, 4.744], [8.855, 8.67, 3.664], [9.632, 1.427, 0.296], [6.488, 9.735, 2.706], [6.565, 7.71, 10.156], [4.266, 0.272, 1.635], [9.362, 4.976, 6.222], [2.318, 0.0, 10.472], [8.562, 0.029, 6.662], [5.202, 3.489, 8.465], [0.965, 5.035, 8.966], [3.081, 3.897, 10.051], [1.869, 5.768, 0.782], [7.222, 3.906, 6.795], [10.422, 0.942, 5.046], [2.962, 7.427, 5.178], [0.4, 9.734, 6.925], [6.4, 9.57, 7.545], [10.271, 1.774, 7.629], [4.71, 7.768, 8.282]], "Si": [[7.516, 0.121, 7.871], [1.383, 9.301, 10.535], [8.116, 4.254, 5.488], [5.975, 8.042, 7.227], [3.751, 2.925, 8.945], [4.397, 7.602, 4.531], [8.104, 9.805, 2.831], [5.986, 5.044, 3.433], [7.684, 6.882, 9.256], [4.993, 10.26, 2.974], [9.934, 2.736, 1.208], [4.654, 2.384, 4.665], [2.393, 7.21, 0.417], [10.153, 0.534, 6.669], [2.772, 3.685, 6.234], [0.225, 5.655, 5.743], [9.442, 1.733, 4.022], [3.915, 0.276, 0.07], [1.596, 4.518, 10.314], [5.04, 8.092, 9.869], [9.161, 10.491, 10.551], [7.861, 5.106, 1.004], [6.135, 2.824, 7.335]], "Sr": [[0.864, 8.61, 4.739], [2.767, 6.467, 7.458], [9.533, 3.745, 8.55]]}}, "run_times": ["a learned potential's quench at 7 K/ps in LAMMPS, 4 melts to a run, 4 runs (400 to 401 atoms): 2,889 to 4,372 s each on 4 vCPUs (AMD EPYC, Intel Xeon).", "a learned potential's quench of 6 small cells in LAMMPS (79 atoms): 186 s on 4 vCPUs (Intel Xeon).", "r²SCAN relaxation, 6 runs (79 atoms): 33 to 60 s each on 16 vCPUs (AMD EPYC).", "r²SCAN single point, 6 runs (79 atoms): 9 to 12 s each on 16 vCPUs (AMD EPYC, Intel Xeon).", "HSE06 single point, 6 runs (79 atoms): 16 to 25 s each on 16 vCPUs (AMD EPYC)."]}